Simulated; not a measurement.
{"series": "Local modes of W_Hf–H_i in monoclinic HfO₂, by charge", "what_changes": "the charge", "about": "These values are gathered from the members' own records, and the series may have further members that aren't given here. A pair of members is compared in the methods that have both. The methods disagree on it if two put it in opposite orders, each by more than any stated margin, and it's otherwise too close to tell if one is within that margin. Signs are counted likewise. A percentage is null where the mean size is within the margin. Agreement between methods doesn't show that they're right.", "quantities": [{"quantity": "the harmonic wavenumber of the highest local vibrational mode of the defect's light atoms and their neighbours, in cm⁻¹", "methods_and_checks": ["Plane-wave PAW DFT in VASP, by finite displacements, in cells of 64 to 224 sites. Each method relaxes the defect itself, on one fixed lattice. A mode counts as local only outside the host's phonon bands, so a defect with none may still vibrate faster than one whose mode lies in a gap between them. Another method's value is for the mode that is highest in r²SCAN, though it may not be that method's own highest. It's r²SCAN's value times their ratio, which may be from a smaller cell or fewer k-points. A small v is a vacancy. For modes of H, r²SCAN passed a check against 43 measured lines, mostly stretches, in Si, Ge, III–V and II–VI compounds and oxides. Taking the anharmonic fundamental where one is given, it was 3.3% off on average and 12% at worst, and its changes between defects in one host were 15% off, with the right sign in all 61 that were over 3%. Ten of those stretches have only a harmonic value, which was 5% too high on average. With the same anharmonic shifts, HSE06 was about 4% off (mostly too high), PBEsol 6% (mostly too low) and RPBE 3%."], "members": [{"member": "-1", "note": "In r²SCAN it lies 168% above the host's phonon bands. The light atom with the largest share is H (99%), which is nearest to W at 1.65 Å.", "r²SCAN": 2199.0, "HSE06": 2212.0, "PBEsol": 2078.0}, {"member": "0", "note": "In r²SCAN it lies 163% above the host's phonon bands. The light atom with the largest share is H (99%), which is nearest to W at 1.65 Å and Hf at 2.57 Å.", "r²SCAN": 2157.0, "HSE06": 2181.0, "PBEsol": 2043.0, "RPBE": 2088.0}], "agreement": {"margin": 10.0, "all methods": {"on_each_member's_sign": {"agree": 2, "disagree": 0}, "on_each_pair's_order": {"agree": 1, "disagree": 0}}, "HSE06 against r²SCAN": {"on_each_member's_sign": {"agree": 2, "disagree": 0}, "on_each_pair's_order": {"agree": 1, "disagree": 0}, "mean_difference": 18.5, "mean_absolute_difference_as_percent_of_the_mean_size": 0.8, "mean_absolute_difference_in_changes_between_members_as_percent_of_their_mean_size": 26.2}, "PBEsol against r²SCAN": {"on_each_member's_sign": {"agree": 2, "disagree": 0}, "on_each_pair's_order": {"agree": 1, "disagree": 0}, "mean_difference": -118.0, "mean_absolute_difference_as_percent_of_the_mean_size": 5.4, "mean_absolute_difference_in_changes_between_members_as_percent_of_their_mean_size": 16.7}}}]}